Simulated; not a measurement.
{"material": "amorphous Ge₁₆Sb₇S₇₇", "family": "chalcogenide glasses", "design": {"Ge": 16, "As": 0, "Sb": 7, "Si": 0, "Ga": 0, "chalcogens": {"S": 100}}, "nominal_atomic_percent": {"Ge": 16, "Sb": 7, "S": 77.0}, "method": "One small cell of this glass, which a learned potential quenched from the melt. r²SCAN-D3 in the DFT code relaxed the atoms without spin, in a cell whose volume the potential had set, and HSE06 was run on the result. A gap lies between a cell's highest filled and lowest empty levels at Γ. The gap without tail states leaves about four orbitals per hundred atoms out of each band. The formation energy is from the elements' crystals, with no correction. The quench is many orders of magnitude faster than any real melt's, and the glass has no hydrogen or pores, so a deposited film may be denser or lighter. This composition may crystallise or unmix when it is really melted. In tests r²SCAN-D3 lowered the potential's resting cells by 20 to 75 meV/atom, so the potential's structures are approximate.", "check_against_measurements": "None of these values has been checked against measurements.", "atoms_in_the_cell": {"Ge": 13, "S": 63, "Sb": 6}, "shows_crystalline_order": false, "formation_energy_ev_per_atom": -0.147, "relaxation": {"converged": true, "steps": 20, "energy_change_ev": -1.797, "largest_force_left_ev_per_angstrom": 0.044}, "structure_from_the_learned_potential": {"cubic_cell_side_angstrom": 13.308, "positions_angstrom": {"Ge": [[2.832, 2.033, 3.45], [4.006, 9.421, 12.03], [6.458, 13.03, 5.945], [13.204, 12.893, 8.308], [0.787, 5.305, 8.383], [2.182, 6.479, 5.462], [7.35, 9.88, 12.242], [12.37, 5.996, 5.35], [12.95, 2.223, 9.762], [10.119, 5.631, 2.357], [6.26, 9.621, 5.952], [2.9, 0.509, 6.596], [11.799, 11.747, 3.128]], "S": [[3.582, 10.03, 9.908], [5.847, 8.222, 12.398], [3.953, 9.759, 3.583], [7.699, 5.041, 12.072], [10.514, 11.272, 4.914], [5.408, 0.638, 8.851], [12.327, 7.979, 2.187], [7.684, 0.212, 4.162], [7.492, 7.729, 6.116], [5.0, 2.546, 3.506], [0.408, 7.347, 9.312], [6.031, 4.416, 11.025], [2.538, 0.07, 2.403], [9.349, 8.886, 12.146], [7.25, 11.266, 7.074], [6.611, 1.444, 7.385], [11.95, 6.212, 1.204], [7.038, 11.137, 10.462], [3.922, 11.264, 0.03], [11.27, 3.051, 11.032], [0.332, 0.18, 10.421], [3.96, 5.443, 0.014], [4.333, 12.646, 5.321], [3.555, 1.46, 8.535], [9.377, 8.514, 6.082], [3.668, 7.862, 2.881], [4.235, 9.23, 6.861], [0.452, 10.662, 3.398], [2.739, 5.387, 7.307], [2.817, 6.379, 11.87], [1.254, 8.47, 6.004], [9.611, 2.443, 9.989], [10.754, 11.197, 1.263], [12.298, 0.624, 3.414], [9.668, 0.403, 10.011], [4.756, 8.741, 8.797], [7.151, 1.521, 0.826], [9.392, 3.71, 1.549], [4.607, 3.765, 12.333], [11.661, 11.262, 8.086], [12.525, 8.184, 5.842], [4.178, 6.616, 4.433], [1.72, 3.284, 1.976], [11.866, 1.455, 1.582], [11.544, 10.409, 9.961], [12.458, 1.595, 7.669], [1.887, 2.166, 5.474], [1.078, 10.576, 1.458], [7.288, 11.317, 0.634], [5.988, 10.015, 3.732], [10.384, 5.385, 4.571], [9.518, 9.572, 4.307], [10.498, 6.728, 9.55], [12.213, 6.868, 10.628], [2.275, 8.158, 12.748], [1.536, 12.102, 7.023], [9.63, 13.183, 11.988], [4.337, 12.844, 12.151], [0.796, 5.404, 4.099], [12.987, 0.559, 0.17], [12.321, 4.712, 7.177], [1.222, 3.788, 9.976], [8.358, 6.916, 1.888]], "Sb": [[9.486, 9.026, 9.701], [12.382, 9.644, 0.323], [7.207, 4.798, 1.203], [7.049, 13.086, 12.248], [5.833, 0.395, 2.54], [2.037, 1.418, 0.397]]}}, "structure_relaxed_by_dft": {"cubic_cell_side_angstrom": 13.308, "positions_angstrom": {"Ge": [[2.668, 2.043, 3.335], [4.04, 9.411, 12.079], [6.558, 13.18, 6.023], [13.287, 12.775, 8.346], [0.745, 5.321, 8.402], [2.25, 6.399, 5.54], [7.44, 9.867, 12.371], [12.354, 6.013, 5.385], [12.793, 2.177, 9.485], [10.127, 5.711, 2.337], [6.378, 9.667, 6.221], [2.871, 0.582, 6.575], [11.796, 11.528, 3.22]], "S": [[3.729, 10.017, 9.968], [5.892, 8.268, 12.535], [4.083, 9.705, 3.762], [8.087, 4.74, 12.05], [10.301, 11.316, 4.873], [5.297, 0.693, 8.847], [12.723, 7.665, 2.074], [7.657, 0.501, 4.233], [7.662, 7.85, 6.592], [4.793, 2.634, 3.533], [0.336, 7.297, 9.415], [6.667, 5.389, 10.719], [2.488, 0.143, 2.189], [9.338, 8.762, 12.117], [7.405, 11.412, 7.119], [6.739, 1.459, 7.577], [11.999, 5.961, 1.158], [7.128, 11.22, 10.674], [3.828, 11.344, 13.293], [10.967, 3.151, 10.342], [0.272, 0.275, 10.409], [3.857, 4.904, 12.539], [4.419, 12.698, 5.464], [3.619, 1.759, 8.344], [9.577, 8.553, 6.38], [3.837, 7.829, 2.97], [4.377, 9.012, 7.056], [0.43, 10.403, 3.422], [2.735, 5.258, 7.384], [2.515, 6.313, 11.737], [1.334, 8.329, 6.261], [9.458, 2.22, 9.328], [10.804, 10.902, 1.344], [12.304, 0.405, 3.435], [9.537, 0.268, 10.063], [4.828, 8.508, 8.973], [6.896, 1.561, 0.888], [9.109, 3.819, 1.783], [4.985, 4.235, 10.953], [12.287, 10.768, 8.297], [12.664, 8.211, 5.684], [4.21, 6.46, 4.457], [1.488, 3.353, 1.963], [11.502, 1.359, 1.814], [11.481, 10.497, 10.184], [12.415, 1.33, 7.461], [1.666, 1.991, 5.333], [1.01, 10.636, 1.459], [7.315, 11.235, 0.837], [6.12, 9.985, 3.998], [10.377, 5.514, 4.568], [9.6, 9.409, 4.472], [10.37, 6.973, 9.246], [11.981, 6.73, 10.482], [2.462, 7.99, 12.914], [1.742, 12.065, 7.207], [9.279, 0.456, 12.032], [4.383, 12.913, 12.16], [0.81, 5.399, 4.197], [12.578, 0.809, 0.158], [12.242, 4.759, 7.24], [1.076, 3.682, 9.902], [8.517, 7.188, 1.904]], "Sb": [[9.416, 9.243, 9.696], [12.488, 9.413, 0.336], [7.244, 5.227, 1.035], [6.944, 13.012, 12.569], [5.673, 0.474, 2.718], [1.649, 1.55, 0.318]]}}, "run_times": ["a learned potential's quench at 0.5 K/ps in LAMMPS, 4 melts to a run, 4 runs (400 atoms): 5,430 to 7,356 s each on 4 vCPUs (AMD EPYC).", "a learned potential's quench of 6 small cells in LAMMPS (81 atoms): 241 s on 4 vCPUs (AMD EPYC).", "r²SCAN-D3 relaxation, 6 runs (78 to 82 atoms): 159 to 489 s each on 16 vCPUs (AMD EPYC, Intel Xeon).", "r²SCAN-D3 single point, 6 runs (78 to 82 atoms): 7 to 21 s each on 16 vCPUs (AMD EPYC, Intel Xeon).", "HSE06 single point, 6 runs (78 to 82 atoms): 15 to 44 s each on 16 vCPUs (AMD EPYC, Intel Xeon)."]}